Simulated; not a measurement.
{"property": "nucleation of a metal on a surface: a small cluster, flat against heaped", "metal": "Au", "atoms": 4, "substrate": "Ru(0001), with a quarter layer of O in hcp hollows (2×2)", "series": ["Au clusters on Ru(0001), with a quarter layer of O in hcp hollows (2×2), by the number of atoms", "Clusters of 4 atoms on Ru(0001), with a quarter layer of O in hcp hollows (2×2), by the metal", "Clusters of 4 Au atoms, by the substrate"], "slab": "The slab was cut from the bulk crystal, with 4 atomic layers. The lowest 2 are held at the bulk's places. Its cell has 68 atoms.", "method": "Plane-wave PAW DFT, with a dipole correction, a 3×3 k-mesh and 0.15 eV of Gaussian smearing, from which the energies are extrapolated to none. r²SCAN+rVV10 (cutoff 570 eV) chose the structures. RPBE (510 eV) and PBEsol (510 eV) relaxed those again wherever they give a value, with no wider search. All are on r²SCAN+rVV10's lattice. In the DFT code each final energy had a search for lower electronic states with collinear spins, which doesn't try every magnetic order. There is no spin–orbit, zero-point or thermal term, and no vibrations were calculated. The free atom is in each method's lowest state, which needn't be the real atom's.", "search": "The learned potentials PET-MAD-S v1.6.0 and PET-OMat-S v1.0.0 (with D3) and a third one relaxed 450 random, grown and altered starts, and any that split or came within 4.3 Å of its periodic image was dropped. r²SCAN+rVV10 at 450 eV on a 2×2 k-mesh shifted off Γ began to relax 17 of their low structures, and went on with 7, of which 3 had the full settings. A potential also chose some of the relaxations' steps, but every structure here ends on DFT's own forces (at most 0.06 eV/Å, or 0.08 in the other relaxed methods).", "definitions": "A cluster is heaped if an atom sits on top of others, or stands over 1.2 Å above one and clearly further from the slab, so an upright one counts. Any other is called flat, and can be tilted, puckered or even three-dimensional. Either may be a saddle. One under which a bond of the slab has parted counts apart, as reacted. Reactions, alloying and defects weren't searched for. But for their difference, the energies are of the lower of flat and heaped, and a positive binding is a gain.", "known_errors": "This method missed our own marks against measurements. In r²SCAN+rVV10, dimers' binding on metals had a median error of 47% (0.09 eV; always guessing the measured median gives 34%), too strong in 6 of 14, with the right sign in 10 of 11 changes over 0.1 eV. Lone atoms' binding, nearly all on metals, had a median error of 26% (0.53 eV; always guessing the measured median gives 15%), too strong in 21 of 26, with the right sign in 48 of 62 changes over 0.1 eV. Whether the flat cluster of six is the lower gave the observed wetting in 50 of 59 pairs, and wrongly said 'wets' in 9 and 'does not wet' in 0, while guessing that metals alone are wetted gets 50. No nitride, silica or passivated face was among these. A search of twice the effort from another seed, on 25 random pairs of this sort, ended over 0.1 eV lower for 8 of 129 structures and as much higher for 1 (by at most 1.2 eV, or 11% of that one's binding against free atoms). It found 6 forms that the first hadn't, and missed 3. With a denser mesh (and a metal one layer thicker) or a wider sheet, the binding per atom of 12 clusters of four against free atoms moved by at most 0.09 eV (2%). Heaped less flat moved by at most 0.11 eV (10% of its mean size), but for one case whose new search missed the lowest heap, by 2.0 eV.", "doubts": ["Some of these results are doubtful; see the notes after them."], "energies_eV": {"heaped less flat, for the whole cluster (positive if flat is lower)": {"r²SCAN+rVV10": 0.29, "RPBE": 0.07, "PBEsol": 0.21}, "binding per atom, against lone adatoms": {"r²SCAN+rVV10": 0.19, "RPBE": 0.09, "PBEsol": 0.18}, "binding of the last atom, against a lone adatom": {"r²SCAN+rVV10": 0.33, "RPBE": 0.14, "PBEsol": 0.29}, "energy per atom over the bulk metal": {"r²SCAN+rVV10": 0.41, "RPBE": 0.23, "PBEsol": 0.41}, "binding per atom, against free atoms": {"r²SCAN+rVV10": 3.41, "RPBE": 2.22, "PBEsol": 3.32}, "binding against two clusters, of 2 and 2 atoms": {"r²SCAN+rVV10": 0.49, "RPBE": 0.41, "PBEsol": 0.39}}, "agreement_on_the_sign": {"heaped less flat, for the whole cluster (positive if flat is lower)": "all 3 methods agree", "binding per atom, against lone adatoms": "all 3 methods agree"}, "structures_in_r²SCAN+rVV10": {"surface_cell_ang": [[10.79, 0.0], [-5.39, 9.34]], "flat": {"shape": "planar", "raised_atoms": 0, "distances_between_neighbours_ang": [2.77, 2.77, 2.77], "each_atom's_nearest_in_the_slab_ang": ["Ru 2.64, Ru 2.64, Ru 2.87", "Ru 2.64, Ru 2.64, Ru 2.87", "Ru 2.64, Ru 2.64, Ru 2.87", "Ru 2.62"], "heights_over_the_clean_slab's_highest_atom_but_H_ang": [1.11, 1.11, 1.11, 1.4], "largest_move_of_a_slab_atom_but_H_ang": 0.08, "bader_charge_e": -0.6, "atoms'_Hirshfeld_moments_muB": [0.0, 0.0, 0.0, 0.0], "moment_of_the_cell_muB": 0.0, "work_function_eV": 4.58, "binding_within_the_cluster_lifted_off_and_frozen_eV": 4.68, "binding_of_that_frozen_cluster_to_the_slab_eV": 8.96, "distance_to_its_periodic_image_ang": 6.0, "atoms_from_its_middle_ang": ["Au -2.38 1.38 -0.07", "Au 2.38 1.38 -0.07", "Au 0.00 -2.76 -0.07", "Au 0.00 0.00 0.22"], "nearest_slab_atoms_ang": ["Ru 0.00 0.00 -2.40", "Ru -2.71 0.06 -2.34", "Ru -1.41 2.32 -2.34", "Ru 2.71 0.06 -2.34", "Ru 1.40 2.32 -2.34", "Ru 1.30 -2.37 -2.34", "Ru -1.30 -2.37 -2.34", "Ru 0.00 -4.59 -2.28", "Ru 3.97 2.30 -2.28", "Ru -3.98 2.30 -2.28", "O 0.00 3.20 -1.20", "O -2.77 -1.59 -1.20", "O 2.76 -1.59 -1.20"]}, "heaped": {"shape": "three-dimensional", "raised_atoms": 1, "distances_between_neighbours_ang": [2.67, 2.69, 2.69, 2.77], "each_atom's_nearest_in_the_slab_ang": ["Ru 2.67, Ru 2.71, Ru 2.79, O 2.92, O 3.07", "Ru 2.67, Ru 2.71, Ru 2.79, O 2.92, O 3.07", "Ru 2.67, Ru 2.67, Ru 2.75", "O 4.01"], "heights_over_the_clean_slab's_highest_atom_but_H_ang": [1.1, 1.1, 1.12, 2.79], "largest_move_of_a_slab_atom_but_H_ang": 0.11, "bader_charge_e": -0.47, "atoms'_Hirshfeld_moments_muB": [0.0, 0.0, 0.0, 0.0], "moment_of_the_cell_muB": 0.0, "work_function_eV": 4.87, "binding_within_the_cluster_lifted_off_and_frozen_eV": 5.6, "binding_of_that_frozen_cluster_to_the_slab_eV": 7.75, "distance_to_its_periodic_image_ang": 7.0, "atoms_from_its_middle_ang": ["Au -1.83 0.55 -0.43", "Au -0.44 -1.85 -0.43", "Au 2.03 1.17 -0.41", "Au 0.23 0.13 1.26"], "nearest_slab_atoms_ang": ["Ru 0.89 2.01 -2.67", "Ru 2.19 -0.23 -2.67", "Ru -1.93 2.03 -2.65", "Ru 0.79 -2.69 -2.65", "Ru -3.22 -0.21 -2.62", "Ru -1.79 -2.68 -2.62", "Ru 3.46 2.00 -2.61", "Ru -0.52 -0.30 -2.74", "O 2.26 -1.90 -1.53", "O -0.51 2.91 -1.53", "O -3.31 -1.91 -1.52"]}}, "lone_adatom": {"binding_against_the_free_atom_eV": {"r²SCAN+rVV10": 3.22, "RPBE": 2.14, "PBEsol": 3.14}, "in_r²SCAN+rVV10": {"each_atom's_nearest_in_the_slab_ang": ["Ru 2.68, Ru 2.68, Ru 2.68"], "heights_over_the_clean_slab's_highest_atom_but_H_ang": [1.09], "largest_move_of_a_slab_atom_but_H_ang": 0.06, "bader_charge_e": -0.16, "atoms'_Hirshfeld_moments_muB": [0.0], "moment_of_the_cell_muB": 0.0, "work_function_eV": 4.91}}, "free_atom's_unpaired_electrons": {"r²SCAN+rVV10": 1.0, "RPBE": 1.0, "PBEsol": 1.0}, "bulk_metal_cohesive_energy_eV": {"r²SCAN+rVV10": 3.82, "RPBE": 2.46, "PBEsol": 3.73}, "clean_slab_in_r²SCAN+rVV10": {"work_function_eV": 5.3}, "other_runs": "Those of the lone adatom, the clean slab and the other references are in this pair's record of two atoms, and each smaller cluster's in its own.", "notes_on_the_results": {"doubts": ["With 4 Au a learned potential gave a lower structure that came too near its periodic image, such as an endless chain, so a larger cell may hold a lower and longer shape.", "The clean slab is magnetic in r²SCAN+rVV10, which may be an artefact, and the energies there include whatever of that magnetism the metal quenches."]}, "run_times": ["relaxations with a learned potential, and not DFT, 5 runs (72 atoms): 1 to 16 s each on one shared H100.", "search for a cluster's structures on the learned potential PET-MAD-S v1.6.0 (72 atoms): 463 s on 8 vCPUs (AMD EPYC).", "search for a cluster's structures on the learned potential PET-OMat-S v1.0.0 (72 atoms): 217 s on 8 vCPUs (AMD EPYC).", "r²SCAN+rVV10 points of a first look at a cluster, in the DFT code, 8 runs (72 atoms): 62 to 79 s each on 8 vCPUs (AMD EPYC).", "r²SCAN+rVV10 points of a first look at a cluster (first steps chosen on PET-MAD-S v1.6.0, corrected to them), in the DFT code, 2 runs (72 atoms): 68 to 73 s each on 8 vCPUs (AMD EPYC).", "r²SCAN+rVV10 points of a first look at a cluster (first steps chosen on PET-OMat-S v1.0.0, corrected to them), in the DFT code, 7 runs (72 atoms): 65 to 72 s each on 8 vCPUs (AMD EPYC).", "r²SCAN+rVV10 points that relax a cluster, with the search for lower states (first steps chosen on PET-MAD-S v1.6.0, corrected to them), in the DFT code (72 atoms): 1,537 s on 16 vCPUs (AMD EPYC).", "r²SCAN+rVV10 points that relax a cluster, with the search for lower states (first steps chosen on PET-OMat-S v1.0.0, corrected to them), in the DFT code, 2 runs (72 atoms): 1,621 to 1,820 s each on 16 vCPUs (AMD EPYC).", "RPBE points that relax a cluster, with the search for lower states (first steps chosen on PET-MAD-S v1.6.0, corrected to them), in the DFT code (72 atoms): 292 s on 16 vCPUs (AMD EPYC).", "PBEsol points that relax a cluster, with the search for lower states (first steps chosen on PET-MAD-S v1.6.0, corrected to them), in the DFT code (72 atoms): 607 s on 16 vCPUs (Intel Xeon).", "r²SCAN+rVV10 single points of a cluster lifted off its slab, with the search for lower states, in the DFT code, 2 runs (4 atoms): 59 to 66 s each on 8 vCPUs (AMD EPYC).", "RPBE points that relax a cluster, with the search for lower states (first steps chosen on PET-OMat-S v1.0.0, corrected to them), in the DFT code (72 atoms): 727 s on 16 vCPUs (Intel Xeon).", "PBEsol points that relax a cluster, with the search for lower states (first steps chosen on PET-OMat-S v1.0.0, corrected to them), in the DFT code (72 atoms): 271 s on 16 vCPUs (AMD EPYC)."]}